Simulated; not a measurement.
{"formula": "Sc8CO4N3", "space_group": "R-3m", "property": "plasma frequency and Fermi velocity", "method": {"name": "r²SCAN", "program": "The DFT code and BoltzTraP2 26.3.1", "known_error": "In our tests on 28 metals, its plasma frequencies missed the measured ones by 13% in the median and were mostly too high, most of all in the magnets Fe and FeSn, at 1.7 and 2.6 times the measured."}, "notes": ["BoltzTraP2 interpolated the bands from 891 irreducible k-points. The sums over the Fermi surface are at 300 K, without spin–orbit coupling. The plasma frequency is Drude's, unscreened. All electrons are taken to have one mean free path λ, which isn't calculated. Correlations that make electrons heavier are left out."], "values": {"plasma_frequency_eV": 5.33, "rms_fermi_velocity_1e5_m_per_s": 7.28, "resistivity_times_mean_free_path_1e-16_ohm_m2": 12.8, "lowest_plasma_frequency_eV": 4.98, "highest_plasma_frequency_eV": 5.5, "resistivity_times_mean_free_path_along_best_axis_1e-16_ohm_m2": 12.4, "resistivity_times_mean_free_path_along_worst_axis_1e-16_ohm_m2": 13.9}, "structure": {"cell": {"a": 6.351, "c": 15.585}, "sites": [["Sc", "6c", 0, 0, 0.254], ["Sc", "18h", 0.1662, 0.8338, 0.0799], ["C", "3a", 0, 0, 0], ["O", "3b", 0, 0, 0.5], ["O", "9d", 0.5, 0, 0.5], ["N", "9e", 0.5, 0, 0]], "relaxed_in": "r²SCAN", "starting_structure": "a guess, made by putting other elements into another crystal's structure, and relaxing or resizing it with learned potentials"}, "ground_state": {"method": "r²SCAN", "program": "dft", "energy_above_hull_meV_per_atom": 1, "magnetic_order": "none"}, "notes_on_the_results": {"notes": ["The plasma frequency is 5.50 eV in the ab plane and 4.98 along c, with a root mean square of 5.33. On their own k-mesh, these sums have 0.23 states per eV and atom at the Fermi level.", "The resistivity times λ is 12.4 × 10⁻¹⁶ Ω m² in the ab plane and 13.9 along c, with a harmonic mean of 12.8."]}, "run_times": {"this_property": ["r²SCAN single point with band energies, 7 runs (16 atoms, 6×6×6 k-mesh): from 12 s (bands at 49 k-points) to 32 s (bands at 891 k-points) on 16 vCPUs (AMD EPYC), summing to 2.4 min.", "BoltzTraP2, band interpolation and Boltzmann transport, 4 runs (16 atoms, 4 bands): from 6 s (49 irreducible k-points) to 9 s (891 irreducible k-points) on 4 vCPUs (AMD EPYC), summing to 27 s.", "Together these used 40 vCPU-minutes."]}}